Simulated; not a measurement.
{"series": "Wet etching by F⁻, with 4 further water molecules: Si(SiH₃)–SiH₃, with OH or F on the centre", "what_changes": "the number of F groups on the centre", "about": "These values are gathered from the members' own records, and the series may have further members that aren't given here. A pair of members is compared in the methods that have both. The methods disagree on it if two put it in opposite orders, each by more than any stated margin, and it's otherwise too close to tell if one is within that margin. Signs are counted likewise. A percentage is null where the mean size is within the margin. Agreement between methods doesn't show that they're right.", "quantities": [{"quantity": "the free-energy barrier at 25 °C, in kJ/mol, as the largest rise from the separate reactants, their complex or an intermediate", "methods_and_checks": ["Each cluster is a free molecule, whose name gives the bond that breaks after a dash, or as atoms 1 and 2 of its SMILES, and one step's rate isn't a film's etch rate. The functionals' values are def2-TZVPD single points by PySCF 2.15.1, in SMD water unless another continuum is named, on B3LYP-D4's structures, which a learned potential proposed, and with B3LYP-D4's vibrations. Any CCSD(T) is Psi4 1.11's DLPNO, with MP2's correction to the basis limit and ωB97M-V's solvation. The separate reactants are the cluster alone, and the etchant with its waters, each at 1 mol/L but for water, which is pure. Every method's barrier is along the path whose top is the lowest found by ωB97M-V, though it may start from a minimum beside that path, and every method's highest free energy is on that same path, which needn't be the lowest by the other methods. These calculations missed their check against measurements. ωB97M-V's barriers are 13 kJ/mol (17%) off on average for molecules in water, and order 49 of 53 clearly different pairs rightly, but its differences are about as far off as the measured ones are large. Against films' etch rates it's 27 kJ/mol (30%) off for Si, Ge and their compounds, and 44 (54%) too low for metals' oxides. It orders only 24 of 35 clear pairs of films rightly, and wrongly makes nitride faster than silica in dilute HF, and Ge slower than Si in H₂O₂."], "members": [{"member": "Si(SiH₃)(OH)₂–SiH₃", "note": "Associative.", "ωB97M-V": 56.0, "PBE0-D3(BJ)": 60.3, "r²SCAN-D4": 53.7, "LC-ωPBE-D3(BJ)": 77.7, "CCSD(T)": 64.2, "ωB97M-V in C-PCM": 48.5}, {"member": "Si(SiH₃)F₂–SiH₃", "note": "Associative.", "ωB97M-V": 64.4, "PBE0-D3(BJ)": 72.8, "r²SCAN-D4": 62.1, "LC-ωPBE-D3(BJ)": 88.4, "CCSD(T)": 79.4, "ωB97M-V in C-PCM": 57.8}], "agreement": {"margin": 4.0, "all methods": {"on_each_member's_sign": {"agree": 2, "disagree": 0}, "on_each_pair's_order": {"agree": 1, "disagree": 0}}, "PBE0-D3(BJ) against ωB97M-V": {"on_each_member's_sign": {"agree": 2, "disagree": 0}, "on_each_pair's_order": {"agree": 1, "disagree": 0}, "mean_difference": 6.35, "mean_absolute_difference_as_percent_of_the_mean_size": 10.5, "mean_absolute_difference_in_changes_between_members_as_percent_of_their_mean_size": 48.8}, "r²SCAN-D4 against ωB97M-V": {"on_each_member's_sign": {"agree": 2, "disagree": 0}, "on_each_pair's_order": {"agree": 1, "disagree": 0}, "mean_difference": -2.3, "mean_absolute_difference_as_percent_of_the_mean_size": 3.8, "mean_absolute_difference_in_changes_between_members_as_percent_of_their_mean_size": 0.0}, "LC-ωPBE-D3(BJ) against ωB97M-V": {"on_each_member's_sign": {"agree": 2, "disagree": 0}, "on_each_pair's_order": {"agree": 1, "disagree": 0}, "mean_difference": 22.9, "mean_absolute_difference_as_percent_of_the_mean_size": 38.0, "mean_absolute_difference_in_changes_between_members_as_percent_of_their_mean_size": 27.4}, "CCSD(T) against ωB97M-V": {"on_each_member's_sign": {"agree": 2, "disagree": 0}, "on_each_pair's_order": {"agree": 1, "disagree": 0}, "mean_difference": 11.6, "mean_absolute_difference_as_percent_of_the_mean_size": 19.3, "mean_absolute_difference_in_changes_between_members_as_percent_of_their_mean_size": 81.0}, "ωB97M-V in C-PCM against ωB97M-V": {"on_each_member's_sign": {"agree": 2, "disagree": 0}, "on_each_pair's_order": {"agree": 1, "disagree": 0}, "mean_difference": -7.05, "mean_absolute_difference_as_percent_of_the_mean_size": 11.7, "mean_absolute_difference_in_changes_between_members_as_percent_of_their_mean_size": 10.7}}}, {"quantity": "the path's highest free energy above the separate reactants at 25 °C, in kJ/mol", "methods_and_checks": ["Each cluster is a free molecule, whose name gives the bond that breaks after a dash, or as atoms 1 and 2 of its SMILES, and one step's rate isn't a film's etch rate. The functionals' values are def2-TZVPD single points by PySCF 2.15.1, in SMD water unless another continuum is named, on B3LYP-D4's structures, which a learned potential proposed, and with B3LYP-D4's vibrations. Any CCSD(T) is Psi4 1.11's DLPNO, with MP2's correction to the basis limit and ωB97M-V's solvation. The separate reactants are the cluster alone, and the etchant with its waters, each at 1 mol/L but for water, which is pure. Every method's barrier is along the path whose top is the lowest found by ωB97M-V, though it may start from a minimum beside that path, and every method's highest free energy is on that same path, which needn't be the lowest by the other methods. These calculations missed their check against measurements. ωB97M-V's barriers are 13 kJ/mol (17%) off on average for molecules in water, and order 49 of 53 clearly different pairs rightly, but its differences are about as far off as the measured ones are large. Against films' etch rates it's 27 kJ/mol (30%) off for Si, Ge and their compounds, and 44 (54%) too low for metals' oxides. It orders only 24 of 35 clear pairs of films rightly, and wrongly makes nitride faster than silica in dilute HF, and Ge slower than Si in H₂O₂."], "members": [{"member": "Si(SiH₃)(OH)₂–SiH₃", "ωB97M-V": 56.0, "PBE0-D3(BJ)": 60.3, "r²SCAN-D4": 53.7, "LC-ωPBE-D3(BJ)": 77.7, "CCSD(T)": 64.2, "ωB97M-V in C-PCM": 48.5}, {"member": "Si(SiH₃)F₂–SiH₃", "ωB97M-V": 64.4, "PBE0-D3(BJ)": 72.8, "r²SCAN-D4": 62.1, "LC-ωPBE-D3(BJ)": 88.4, "CCSD(T)": 79.4, "ωB97M-V in C-PCM": 55.7}], "agreement": {"margin": 4.0, "all methods": {"on_each_member's_sign": {"agree": 2, "disagree": 0}, "on_each_pair's_order": {"agree": 1, "disagree": 0}}, "PBE0-D3(BJ) against ωB97M-V": {"on_each_member's_sign": {"agree": 2, "disagree": 0}, "on_each_pair's_order": {"agree": 1, "disagree": 0}, "mean_difference": 6.35, "mean_absolute_difference_as_percent_of_the_mean_size": 10.5, "mean_absolute_difference_in_changes_between_members_as_percent_of_their_mean_size": 48.8}, "r²SCAN-D4 against ωB97M-V": {"on_each_member's_sign": {"agree": 2, "disagree": 0}, "on_each_pair's_order": {"agree": 1, "disagree": 0}, "mean_difference": -2.3, "mean_absolute_difference_as_percent_of_the_mean_size": 3.8, "mean_absolute_difference_in_changes_between_members_as_percent_of_their_mean_size": 0.0}, "LC-ωPBE-D3(BJ) against ωB97M-V": {"on_each_member's_sign": {"agree": 2, "disagree": 0}, "on_each_pair's_order": {"agree": 1, "disagree": 0}, "mean_difference": 22.9, "mean_absolute_difference_as_percent_of_the_mean_size": 38.0, "mean_absolute_difference_in_changes_between_members_as_percent_of_their_mean_size": 27.4}, "CCSD(T) against ωB97M-V": {"on_each_member's_sign": {"agree": 2, "disagree": 0}, "on_each_pair's_order": {"agree": 1, "disagree": 0}, "mean_difference": 11.6, "mean_absolute_difference_as_percent_of_the_mean_size": 19.3, "mean_absolute_difference_in_changes_between_members_as_percent_of_their_mean_size": 81.0}, "ωB97M-V in C-PCM against ωB97M-V": {"on_each_member's_sign": {"agree": 2, "disagree": 0}, "on_each_pair's_order": {"agree": 1, "disagree": 0}, "mean_difference": -8.1, "mean_absolute_difference_as_percent_of_the_mean_size": 13.5, "mean_absolute_difference_in_changes_between_members_as_percent_of_their_mean_size": 14.3}}}]}